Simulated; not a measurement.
{"formula": "Cs2KLuAs2", "space_group": "Ibam", "property": "effective masses", "method": {"name": "r²SCAN+rVV10 without spin–orbit coupling or phonons, as the bare bands' conductivity masses, averaged over each edge's carriers at 300 K", "program": "The DFT code and BoltzTraP2 26.3.1", "known_error": "In our tests against HSE06 with spin–orbit coupling, r²SCAN's mean masses were 8% off for the electrons of 12 semiconductors and 13% off for the holes of nine, which were mostly too light."}, "notes": ["A carrier's mass is the harmonic mean over directions.", "The distance to the next band is the least at one k-point, among the states within 0.1 eV of the edge.", "Values are capped at 50 mₑ. A heavier mass is only rough, and the interpolation's noise can make it far too light.", "Coordinates of k are in the reciprocal axes of the conventional cell.", "The remaining notes are on the crystal's structure and ground state.", "The gap in r²SCAN+rVV10 is typically 20 to 30% too narrow, by our tests."], "structure": {"cell": {"a": 7.663, "b": 16.223, "c": 7.161}, "sites": [["Cs", "8j", 0.2271, 0.1834, 0], ["K", "4a", 0, 0, 0.25], ["Lu", "4b", 0.5, 0, 0.25], ["As", "8j", 0.1959, 0.4073, 0]], "relaxed_in": "r²SCAN+rVV10", "starting_structure": "a guess, made by putting other elements into another crystal's structure, and relaxing or resizing it with learned potentials"}, "values": {"electron_mass_mₑ": 0.32, "electron_masses_by_direction_mₑ": {"along c": 0.29, "along a": 0.31, "along b": 0.39}, "electron_density_of_states_mass_mₑ": 0.33, "effective_density_of_conduction_states_at_300_K_per_cm3": 4.7e+18, "conduction_bottom_at": "Γ", "distance_to_the_next_conduction_band_eV": 0.02, "hole_mass_mₑ": 1.1, "hole_masses_by_direction_mₑ": {"along c": 0.48, "along a": 1.8, "along b": "over 50"}, "hole_density_of_states_mass_mₑ": 2.5, "effective_density_of_valence_states_at_300_K_per_cm3": 1e+20, "valence_top_at": "near k = (0, 0.54, 0)", "distance_to_the_next_valence_band_eV": 0.24}, "ground_state": {"method": "r²SCAN+rVV10", "program": "dft", "energy_above_hull_meV_per_atom": 0, "magnetic_order": "none"}, "notes_on_the_results": {"notes": ["The valence band comes within 0.02 eV of its top at Γ too.", "Holes, whose edge lies at a point near k = (0, 0.54, 0): 0.48 mₑ along c, 1.82 along a and 100 along b, with a harmonic mean of 1.14. Their band comes within 0.02 eV of that edge at Γ, where the gap counts as direct. Their density-of-states mass, with all bands and valleys, is 2.54 mₑ. At the edge's own wavevector, the next band lies 0.53 eV lower. Among the states within 0.1 eV of the edge, that vertical distance falls to about 0.24 eV."]}, "run_times": {"this_property": ["r²SCAN+rVV10 single point with band energies, 6 runs (12 atoms, 24 k-points): from 5 s (bands at 30 k-points) to 30 s (bands at 320 k-points) on 16 vCPUs, summing to 1.7 min.", "r²SCAN+rVV10 single point with band energies (12 atoms, 24 k-points, bands at 1 k-point): 16 s on 4 vCPUs (Intel Xeon).", "BoltzTraP2, band interpolation and Boltzmann transport (12 atoms, 4 bands, 485 irreducible k-points): 7 s on 4 vCPUs (Intel Xeon).", "Together these used 29 vCPU-minutes."]}}